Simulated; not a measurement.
{"subject": "Diffusion of P in place of Ni, with one Ni vacancy, along the Σ7 (321)[-111] symmetric tilt boundary of NiAl (CsCl type)", "series": ["Vacancies, alone or with a guest, diffusing along the Σ7 (321)[-111] symmetric tilt boundary of NiAl (CsCl type), in which the moving element changes", "Diffusion of P in place of Ni, with one Ni vacancy, along grain boundaries of NiAl (CsCl type), in which the boundary changes"], "method": "Plane-wave PAW r²SCAN, at a cutoff of 480 eV, with no spin–orbit coupling, zero-point energy, tunnelling or entropy. The periodic cell has 204 sites and one defect, 9.1 Å from its images. Its size is fixed, as are the atoms at its second boundary, 13.2 Å away. The perfect crystal's cell has 128 sites, and meshes that are about as dense. A learned potential proposed the defect's forms and the hops between them, some of several atoms at once, within about 4.5 Å of the boundary. An optimiser of ours then relaxed on r²SCAN's forces the forms that might be lowest, and the forms and saddles of the lowest routes, aiming at 0.03 eV/Å, on 4 k-points and with a Gaussian smearing of 0.25 eV. Those runs had no spin. It passed by those of the host's hops that the potential, corrected by the case's DFT results, put about 0.3 eV or more under their route's top. Hops in which atoms pass from site to site in a ring round the cell, or that take an antisite about half its width from the rest of the defect, were left out. Each relaxed hop was traced from end to end, in steps that move no atom by more than about 1 Å, so a short one may have no points but its ends and its top. No frequencies were calculated. Each energy is a single point on 24 k-points, with a search for lower electronic states, extrapolated from a smearing of 0.15 eV. There the program solves a few k-points and interpolates to the rest, and the search's trials take a coarser mesh. The other methods are such single points on r²SCAN's deciding structures, on 24 k-points, scaled to their own volume of NiAl: PBEsol (360 eV, lengths × 0.9993) and RPBE (360 eV, lengths × 1.0186). Lengths, charges and moments are r²SCAN's. A route is a chain of hops that carries P on without end, at least partly along the named direction, and its migration barrier is its highest point over that defect's lowest form. A guest and its vacancy or extra atom travel together, within about half the cell's width, so routes on which they part are left out. Of the host's atoms only Ni was sent from site to site, so forms and routes with antisites weren't sought, though any that turned up count. They could raise or lower the barrier. Each migration barrier counts from the lowest state in its own cell, so where the boundary binds the mover it can have a higher one than the crystal and still carry more.", "known_errors": "In random cases without a gap, a second search, twice as hard and on another potential, changed the easiest direction's value by 0.03 eV on average (2% of the mean value), and by over 0.1 eV in 4 of 32, and the other direction's by 0.02 eV on average (1% of the mean value), and by over 0.1 eV in 3 of 32. In tests, mostly of metals' grain boundaries, a new search in a cell of about twice the area changed the easiest direction's value by 0.15 eV on average (8% of the mean value), and by over 0.1 eV in 7 of 12, and the other direction's by 0.13 eV on average (6% of the mean value), and by over 0.1 eV in 3 of 11. One ordered boundary or interface at 0 K isn't a real one, which is more disordered and has many routes. ", "lab_check": "Too few measurements could be compared to pass or fail our migration barriers in conducting compounds. The mean error of r²SCAN was 1.56 eV for 3 loosely measured activation energies of guests in films of TiN (205% of their size, with all of ours too high). Such measurements disagree widely, and a film may have open gaps between its grains.", "clean_boundary": {"method": "r²SCAN", "crystal": "CsCl type", "sigma": 7, "disorientation_deg": 38.21, "energy_J_m2": 1.101, "excess_volume_A": 0.23, "work_of_separation_J_m2": 3.0, "roomiest_hole_radius_A": 1.91, "roomiest_hole_radius_in_the_bulk_A": 1.6, "repeat_in_coincidence_cells": 1, "found_by": "A search of 787 trials on interatomic potentials, ranked by the learned PET-MAD, varied the grains' slide, the boundary's number of atoms and its repeat, at the crystal's composition. r²SCAN relaxed the lowest candidates, and this is the lowest of those that ended soundly, or the simplest that ties with it."}, "doubts": ["Some of these results are doubtful; see the notes after them."], "in_the_perfect_crystal": [{"defect": "P in place of Ni, with one Ni vacancy", "searched": {"PET-MAD": {"starts": 20, "forms": 11, "paths": 55}, "r²SCAN": {"forms": 5, "paths": 3}}, "forms": [{"form": "A", "P": {"neighbours_A": {"Al": [2.49, 2.49, 2.5, 2.5, 2.59, 2.59, 2.6, 2.6], "Ni": [2.86, 2.87, 2.88, 2.89, 3.11]}, "next_atom_beyond_those_A": 3.97, "Voronoi_volume_A3": 12.9, "from_the_nearest_Ni_site_A": 0.13, "Bader_charge_e": -2.21}, "emptiest_Ni_site_before_it_was_emptied": {"neighbours_A": {"Al": [2.48, 2.48, 2.48, 2.48, 2.48, 2.48, 2.48, 2.48], "Ni": [2.86, 2.86, 2.86, 2.86, 2.86, 2.86]}, "next_atom_beyond_those_A": 4.05, "Voronoi_volume_A3": 11.7}, "nearest_atom_to_that_site_now_A": 2.43, "P_to_that_A": 2.73, "over_the_lowest_form_eV": {"r²SCAN": 0.0}}, {"form": "B", "P": {"neighbours_A": {"Al": [2.5, 2.5, 2.51, 2.51, 2.63, 2.64, 2.64, 2.8], "Ni": [2.57, 2.58, 2.59, 3.16, 3.17, 3.17]}, "next_atom_beyond_those_A": 3.78, "Voronoi_volume_A3": 12.6, "from_the_nearest_Ni_site_A": 0.36}, "emptiest_Ni_site_before_it_was_emptied": {"neighbours_A": {"Al": [2.48, 2.48, 2.48, 2.48, 2.48, 2.48, 2.48, 2.48], "Ni": [2.86, 2.86, 2.86, 2.86, 2.86, 2.86]}, "next_atom_beyond_those_A": 4.05, "Voronoi_volume_A3": 11.7}, "nearest_atom_to_that_site_now_A": 2.1, "P_to_that_A": 4.6, "over_the_lowest_form_eV": {"r²SCAN": 0.01}}, {"form": "C", "P": {"neighbours_A": {"Ni": [2.25, 2.34, 2.34, 2.36, 2.38, 2.38], "Al": [2.59, 2.72, 2.72, 2.86]}, "next_atom_beyond_those_A": 3.01, "Voronoi_volume_A3": 12.0, "from_the_nearest_Ni_site_A": 2.25, "Bader_charge_e": -0.83}, "antisites": ["Al on Ni, 4.0 Å from the empty site", "P on Al, 2.5 Å from the empty site"], "element_of_the_empty_site": "Ni", "emptiest_Ni_site_before_it_was_emptied": {"neighbours_A": {"Al": [2.48, 2.48, 2.48, 2.48, 2.48, 2.48, 2.48, 2.48], "Ni": [2.86, 2.86, 2.86, 2.86, 2.86, 2.86]}, "next_atom_beyond_those_A": 4.05, "Voronoi_volume_A3": 11.7}, "nearest_atom_to_that_site_now_A": 0.13, "P_to_that_A": 2.71, "host_atoms_well_off_their_sites": 1, "over_the_lowest_form_eV": {"r²SCAN": 0.39}}, {"form": "D", "P": {"neighbours_A": {"Ni": [2.23, 2.29, 2.32, 2.32, 2.33, 2.34]}, "next_atom_beyond_those_A": 2.67, "Voronoi_volume_A3": 11.9, "from_the_nearest_Ni_site_A": 2.23, "Bader_charge_e": -0.77}, "antisites": ["Al on Ni, 2.9 Å from the empty site", "P on Al, 2.5 Å from the empty site"], "element_of_the_empty_site": "Ni", "emptiest_Ni_site_before_it_was_emptied": {"neighbours_A": {"Al": [2.48, 2.48, 2.48, 2.48, 2.48, 2.48, 2.48, 2.48], "Ni": [2.86, 2.86, 2.86, 2.86, 2.86, 2.86]}, "next_atom_beyond_those_A": 4.05, "Voronoi_volume_A3": 11.7}, "nearest_atom_to_that_site_now_A": 0.08, "P_to_that_A": 2.73, "host_atoms_well_off_their_sites": 1, "over_the_lowest_form_eV": {"r²SCAN": 0.63}}], "main_hops": [{"hop": 1, "between_forms": ["A", "A"], "atoms_that_move_A": [["P", 2.6]], "P_at_the_top": {"neighbours_A": {"Al": [2.26, 2.26, 2.26, 2.27]}, "next_atom_beyond_those_A": 3.27, "Voronoi_volume_A3": 15.8, "Bader_charge_e": -2.0}, "top_over_its_two_ends_eV": {"r²SCAN": [1.76, 1.76]}, "top_over_the_lowest_form_eV": {"r²SCAN": 1.76}}, {"hop": 2, "between_forms": ["C", "D"], "atoms_that_move_A": [["Ni", 2.77]], "Ni_at_the_top": {"neighbours_A": {"P": [2.04], "Al": [2.28, 2.32, 2.57, 2.66], "Ni": [2.66, 2.75, 2.78]}, "next_atom_beyond_those_A": 3.1, "Voronoi_volume_A3": 14.5}, "top_over_its_two_ends_eV": {"r²SCAN": [1.59, 1.36]}, "top_over_the_lowest_form_eV": {"r²SCAN": 1.99}}], "lowest_route_in_any_direction": {"hops_in_a_repeat": 9, "repeat_A": 2.86, "highest_hop": 2, "migration_barrier_eV": {"r²SCAN": 1.99, "PBEsol": 1.95, "RPBE": 1.82}}}], "at_the_boundary": [{"defect": "P in place of Ni, with one Ni vacancy", "searched": {"PET-MAD": {"starts": 292, "forms": 378, "paths": 760}, "r²SCAN": {"forms": 31, "paths": 17, "further_tops_looked_at": 9}}, "forms": [{"form": "A", "P": {"height_A": 0.81, "neighbours_A": {"Ni": [2.27, 2.38, 2.38], "Al": [2.4, 2.43, 2.52, 2.53]}, "next_atom_beyond_those_A": 2.92, "Voronoi_volume_A3": 13.5, "from_the_nearest_Ni_site_A": 0.63, "Bader_charge_e": -1.59}, "emptiest_Ni_site_before_it_was_emptied": {"height_A": 1.37, "neighbours_A": {"Al": [2.38, 2.39, 2.44, 2.59, 2.61, 2.61, 2.86], "Ni": [2.66, 2.71, 2.83]}, "next_atom_beyond_those_A": 3.1, "Voronoi_volume_A3": 13.3}, "nearest_atom_to_that_site_now_A": 2.25, "P_to_that_A": 4.79, "over_the_lowest_form_eV": {"r²SCAN": 0.0}}, {"form": "B", "P": {"height_A": 0.8, "neighbours_A": {"Ni": [2.27, 2.33, 2.33], "Al": [2.45, 2.46, 2.52, 2.57]}, "next_atom_beyond_those_A": 2.97, "Voronoi_volume_A3": 13.7, "from_the_nearest_Ni_site_A": 0.68}, "emptiest_Ni_site_before_it_was_emptied": {"height_A": 3.53, "neighbours_A": {"Al": [2.39, 2.46, 2.47, 2.48, 2.49, 2.49, 2.53, 2.59], "Ni": [2.77, 2.84, 2.87, 2.89, 2.91, 2.93]}, "next_atom_beyond_those_A": 3.96, "Voronoi_volume_A3": 11.8}, "nearest_atom_to_that_site_now_A": 2.18, "P_to_that_A": 4.44, "over_the_lowest_form_eV": {"r²SCAN": 0.0}}, {"form": "C", "P": {"height_A": 0.88, "neighbours_A": {"Ni": [2.28, 2.33, 2.37], "Al": [2.41, 2.46, 2.51, 2.54]}, "next_atom_beyond_those_A": 3.05, "Voronoi_volume_A3": 13.6, "from_the_nearest_Ni_site_A": 0.62}, "emptiest_Ni_site_before_it_was_emptied": {"height_A": 2.07, "neighbours_A": {"Al": [2.41, 2.44, 2.47, 2.48, 2.49, 2.53, 2.57], "Ni": [2.56, 2.73, 2.75, 2.81, 2.84, 3.01]}, "next_atom_beyond_those_A": 3.45, "Voronoi_volume_A3": 11.9}, "nearest_atom_to_that_site_now_A": 2.3, "P_to_that_A": 4.98, "over_the_lowest_form_eV": {"r²SCAN": 0.1}}, {"form": "D", "P": {"height_A": 0.91, "neighbours_A": {"Ni": [2.29, 2.41], "Al": [2.38, 2.43, 2.43]}, "next_atom_beyond_those_A": 2.69, "Voronoi_volume_A3": 14.9, "from_the_nearest_Ni_site_A": 0.8, "Bader_charge_e": -1.78}, "emptiest_Ni_site_before_it_was_emptied": {"height_A": 1.52, "neighbours_A": {"Al": [2.34, 2.35, 2.39, 2.4, 2.46, 2.47, 2.49], "Ni": [2.64, 2.65, 2.66, 2.76, 2.82]}, "next_atom_beyond_those_A": 3.68, "Voronoi_volume_A3": 11.2}, "nearest_atom_to_that_site_now_A": 2.15, "P_to_that_A": 2.15, "over_the_lowest_form_eV": {"r²SCAN": 0.22}}, {"form": "E", "P": {"height_A": 0.82, "neighbours_A": {"Ni": [2.29, 2.35, 2.35], "Al": [2.4, 2.43, 2.57, 2.58]}, "next_atom_beyond_those_A": 2.93, "Voronoi_volume_A3": 13.7, "from_the_nearest_Ni_site_A": 0.64, "Bader_charge_e": -1.53}, "emptiest_Ni_site_before_it_was_emptied": {"height_A": 1.19, "neighbours_A": {"Al": [2.47, 2.48, 2.49, 2.51, 2.51, 2.53, 2.54, 3.14], "Ni": [2.75, 2.89, 2.9, 2.93, 2.94, 3.11]}, "next_atom_beyond_those_A": 3.75, "Voronoi_volume_A3": 13.0}, "nearest_atom_to_that_site_now_A": 2.38, "P_to_that_A": 5.98, "over_the_lowest_form_eV": {"r²SCAN": 0.31}}, {"form": "F", "P": {"height_A": 0.75, "neighbours_A": {"Ni": [2.26, 2.38], "Al": [2.31, 2.42, 2.46, 2.71, 2.84]}, "next_atom_beyond_those_A": 3.2, "Voronoi_volume_A3": 15.2, "from_the_nearest_Ni_site_A": 0.86, "Bader_charge_e": -1.73}, "emptiest_Ni_site_before_it_was_emptied": {"height_A": 0.62, "neighbours_A": {"Al": [2.34, 2.4, 2.43, 2.47, 2.49, 2.49, 2.55], "Ni": [2.64, 2.73, 2.77, 2.83, 2.94, 2.94]}, "next_atom_beyond_those_A": 3.88, "Voronoi_volume_A3": 11.9}, "nearest_atom_to_that_site_now_A": 2.23, "P_to_that_A": 2.23, "over_the_lowest_form_eV": {"r²SCAN": 0.42}}, {"form": "G", "P": {"height_A": 0.18, "neighbours_A": {"Ni": [2.15, 2.15, 2.18], "Al": [2.31, 2.33, 2.48, 2.62, 2.72]}, "next_atom_beyond_those_A": 3.23, "Voronoi_volume_A3": 11.5, "from_the_nearest_Ni_site_A": 1.42, "Bader_charge_e": -1.72}, "emptiest_Ni_site_before_it_was_emptied": {"height_A": 1.19, "neighbours_A": {"Al": [2.47, 2.48, 2.49, 2.51, 2.51, 2.53, 2.54, 3.14], "Ni": [2.75, 2.89, 2.9, 2.93, 2.94, 3.11]}, "next_atom_beyond_those_A": 3.75, "Voronoi_volume_A3": 13.0}, "nearest_atom_to_that_site_now_A": 2.36, "P_to_that_A": 5.63, "over_the_lowest_form_eV": {"r²SCAN": 1.01}}], "main_hops": [{"hop": 1, "between_forms": ["G", "E"], "atoms_that_move_A": [["Ni", 2.83], ["P", 1.1]], "P_at_the_top": {"height_A": 0.18, "neighbours_A": {"Ni": [2.07, 2.13, 2.26], "Al": [2.36, 2.4, 2.43, 2.44, 2.52]}, "next_atom_beyond_those_A": 3.18, "Voronoi_volume_A3": 10.7, "Bader_charge_e": -1.93}, "top_over_its_two_ends_eV": {"r²SCAN": [0.77, 1.47]}, "top_over_the_lowest_form_eV": {"r²SCAN": 1.78}}, {"hop": 2, "between_forms": ["C", "F"], "atoms_that_move_A": [["Ni", 2.87]], "Ni_at_the_top": {"height_A": 0.93, "neighbours_A": {"Al": [2.23, 2.32, 2.39, 2.43, 2.49], "Ni": [2.3]}, "next_atom_beyond_those_A": 2.88, "Voronoi_volume_A3": 14.2, "Bader_charge_e": -1.97}, "top_over_its_two_ends_eV": {"r²SCAN": [1.75, 1.42]}, "top_over_the_lowest_form_eV": {"r²SCAN": 1.84}}, {"hop": 3, "between_forms": ["one that isn't listed", "one that isn't listed"], "atoms_that_move_A": [["Ni", 2.43]], "Ni_at_the_top": {"height_A": 0.23, "neighbours_A": {"P": [2.18], "Al": [2.22, 2.25, 2.36], "Ni": [2.51]}, "next_atom_beyond_those_A": 2.77, "Voronoi_volume_A3": 14.2, "Bader_charge_e": -1.1}, "top_over_the_lowest_form_eV": {"r²SCAN": 1.86}}, {"hop": 4, "between_forms": ["D", "F"], "atoms_that_move_A": [["Ni", 2.72]], "Ni_at_the_top": {"height_A": 0.19, "neighbours_A": {"P": [2.18], "Al": [2.3, 2.42, 2.46, 2.71, 2.79, 2.84], "Ni": [2.72]}, "next_atom_beyond_those_A": 3.21, "Voronoi_volume_A3": 14.3}, "top_over_its_two_ends_eV": {"r²SCAN": [1.67, 1.47]}, "top_over_the_lowest_form_eV": {"r²SCAN": 1.89}}, {"hop": 5, "between_forms": ["one that isn't listed", "one that isn't listed"], "atoms_that_move_A": [["Ni", 3.06]], "Ni_at_the_top": {"height_A": 0.02, "neighbours_A": {"Al": [2.33, 2.43, 2.46, 2.46, 2.57], "Ni": [2.43]}, "next_atom_beyond_those_A": 2.85, "Voronoi_volume_A3": 15.1}, "top_over_the_lowest_form_eV": {"r²SCAN": 1.9}}], "lowest_route_along_[-111]": {"hops_in_a_repeat": 22, "repeat_A": {"[-111]": 3.31, "[1-45]": 6.19}, "highest_hop": 5, "migration_barrier_eV": {"r²SCAN": 1.9, "PBEsol": 1.8, "RPBE": 1.7}}, "lowest_route_along_[1-45]": {"hops_in_a_repeat": 22, "repeat_A": {"[-111]": 3.31, "[1-45]": 6.19}, "highest_hop": 5, "migration_barrier_eV": {"r²SCAN": 1.9, "PBEsol": 1.8, "RPBE": 1.7}}}], "result": {"in the perfect crystal": {"migration_barrier_eV": {"r²SCAN": 1.99, "PBEsol": 1.95, "RPBE": 1.82}}, "along [-111]": {"migration_barrier_eV": {"r²SCAN": 1.9, "PBEsol": 1.8, "RPBE": 1.7}}, "along [1-45]": {"migration_barrier_eV": {"r²SCAN": 1.9, "PBEsol": 1.8, "RPBE": 1.7}}, "segregation_energy_eV_negative_if_bound": {"r²SCAN": -1.64, "PBEsol": -1.47, "RPBE": -1.38}, "easiest_top_over_the_lowest_state_in_the_perfect_crystal_eV": {"r²SCAN": 0.26, "PBEsol": 0.33, "RPBE": 0.32}, "easiest_direction_less_the_perfect_crystal_eV": {"r²SCAN": -0.09, "PBEsol": -0.16, "RPBE": -0.12}, "agreement": "The methods agree on the sign. In r²SCAN, PBEsol and RPBE the migration barrier is lower along the boundary. They span 0.07 eV, or 44% of the largest.", "with_the_segregation_energy_counted": {"about": "That difference plus the segregation energy is the change in the activation energy of the flux that this defect carries, while it's dilute and in equilibrium with the perfect crystal. A strongly bound one soon fills its sites, and then gains less. Another defect may carry more.", "easiest_direction_less_the_perfect_crystal_eV": {"r²SCAN": -1.73, "PBEsol": -1.63, "RPBE": -1.5}, "agreement": "The methods agree on the sign. In r²SCAN, PBEsol and RPBE that flux has a lower activation energy along the boundary. They span 0.23 eV, or 13% of the largest."}, "log10_rates": {"about": "The common logarithm of (kT/h) exp(−E/kT), per second, with that migration barrier as E. The prefactor is assumed, and entropies and correlation are left out, so it may be off by a few powers of ten. It's for a defect that is already there.", "at_100_C": {"easiest direction": {"r²SCAN": -12.8, "PBEsol": -11.4, "RPBE": -10.1, "spread": 2.7}, "perfect crystal": {"r²SCAN": -14.0, "PBEsol": -13.4, "RPBE": -11.7, "spread": 2.3}}, "at_400_C": {"easiest direction": {"r²SCAN": -1.1, "PBEsol": -0.3, "RPBE": 0.4, "spread": 1.5}, "perfect crystal": {"r²SCAN": -1.8, "PBEsol": -1.5, "RPBE": -0.5, "spread": 1.3}}}}, "structures": {"of": "P in place of Ni, with one Ni vacancy, at the boundary, relaxed in r²SCAN", "cell_A": [[8.267, -6.1864, 0.0], [6.6136, 6.1864, 0.0], [0.0, 0.0, 26.4882]], "boundary_at_z_A": 13.24, "symbols": "Al Al Al Al Al Al Al Al Al Al Al Al Al Al Al Ni Ni Ni Ni Ni Ni Ni Ni Ni Ni Ni Ni Ni Ni Ni Al Al Al Al Al Al Al Al Al Al Al Al Al Al Al Al Al Al Al Al Al Al Al Al Al Al Al Al Al Al Al Al Al Al Al Al Al Al Al Al Al Al Al Al Al Al Al Al Al Al Al Al Al Al Al Al Al Al Al Al Al Al Al Al Al Al Al Al Al Al Al Al Al Al Al Al Al Al Al Al Al Al Al Al Al Al Al Ni Ni Ni Ni Ni Ni Ni Ni Ni Ni Ni Ni Ni Ni Ni Ni Ni Ni Ni Ni Ni Ni Ni Ni Ni Ni Ni Ni Ni Ni Ni Ni Ni Ni Ni Ni Ni Ni Ni Ni Ni Ni Ni Ni Ni Ni Ni Ni Ni Ni Ni Ni Ni Ni Ni Ni Ni Ni Ni Ni Ni Ni Ni Ni Ni Ni Ni Ni Ni Ni Ni Ni Ni Ni Ni Ni Ni Ni Ni Ni Ni Ni Ni Ni Ni P", "lowest_form_A": [[4.07, 5.17, 0.62], [4.09, 1.24, 1.09], [2.44, 1.02, 24.66], [2.53, 4.99, 24.97], [0.86, 2.94, 26.01], [9.03, 5.17, 0.62], [9.05, 1.24, 1.09], [7.4, 1.02, 24.66], [7.49, 4.99, 24.97], [5.82, 2.94, 26.01], [13.99, 5.17, 0.62], [14.01, 1.24, 1.09], [12.36, 1.02, 24.66], [12.45, 4.99, 24.97], [10.78, 2.94, 26.01], [1.58, 5.12, 0.62], [1.61, 1.28, 1.19], [5.0, 4.94, 24.97], [4.84, 0.95, 25.12], [3.29, 2.98, 26.04], [6.54, 5.12, 0.62], [6.57, 1.28, 1.19], [9.96, 4.94, 24.97], [9.8, 0.95, 25.12], [8.25, 2.98, 26.04], [11.5, 5.12, 0.62], [11.53, 1.28, 1.19], [14.92, 4.94, 24.97], [14.76, 0.95, 25.12], [13.21, 2.98, 26.04], [5.65, 3.44, 2.13], [2.42, 5.68, 2.79], [2.37, 1.66, 3.54], [4.03, 3.9, 4.31], [5.7, 6.09, 5.08], [0.73, 2.1, 5.82], [2.4, 4.33, 6.59], [2.38, 0.34, 7.35], [4.04, 2.54, 8.12], [5.74, 4.78, 8.9], [0.71, 0.73, 9.6], [2.4, 3.08, 10.37], [4.12, 5.16, 11.13], [4.06, 1.27, 11.77], [5.74, 3.36, 12.74], [2.54, 1.08, 13.86], [2.62, 4.91, 14.68], [0.99, 2.78, 15.42], [4.21, 0.5, 16.04], [4.27, 4.52, 16.87], [2.6, 2.29, 17.6], [0.93, 0.09, 18.35], [5.89, 4.08, 19.12], [4.22, 1.85, 19.89], [4.26, 5.84, 20.62], [2.57, 3.63, 21.42], [0.87, 1.39, 22.23], [5.92, 5.46, 22.88], [4.18, 3.06, 23.73], [10.6, 3.44, 2.13], [7.38, 5.68, 2.79], [7.33, 1.67, 3.55], [8.99, 3.89, 4.32], [10.66, 6.1, 5.09], [5.69, 2.1, 5.85], [7.36, 4.32, 6.63], [7.32, 0.34, 7.33], [9.01, 2.56, 8.14], [10.7, 4.78, 8.98], [5.64, 0.71, 9.65], [7.37, 3.12, 10.46], [9.03, 5.21, 11.47], [8.99, 1.21, 11.7], [10.71, 3.24, 12.76], [7.51, 1.04, 13.9], [7.49, 4.97, 14.35], [5.96, 2.75, 15.37], [9.18, 0.53, 16.12], [9.22, 4.53, 16.8], [7.56, 2.3, 17.57], [5.88, 0.09, 18.36], [10.85, 4.09, 19.12], [9.18, 1.87, 19.9], [9.22, 5.84, 20.6], [7.53, 3.63, 21.4], [5.83, 1.4, 22.22], [10.88, 5.47, 22.89], [9.14, 3.06, 23.74], [15.56, 3.44, 2.13], [12.34, 5.68, 2.79], [12.29, 1.67, 3.54], [13.95, 3.9, 4.3], [15.62, 6.1, 5.07], [10.65, 2.12, 5.85], [12.32, 4.33, 6.61], [12.3, 0.36, 7.33], [13.96, 2.55, 8.11], [15.64, 4.77, 8.92], [10.62, 0.77, 9.56], [12.32, 3.09, 10.48], [14.02, 5.16, 11.29], [14.05, 1.08, 11.77], [15.62, 3.28, 12.75], [12.52, 1.05, 13.92], [12.46, 4.94, 14.32], [10.91, 2.76, 15.39], [14.15, 0.53, 16.09], [14.17, 4.53, 16.87], [12.52, 2.32, 17.61], [10.85, 0.1, 18.39], [15.8, 4.08, 19.17], [14.14, 1.86, 19.92], [14.18, 5.85, 20.62], [12.49, 3.64, 21.42], [10.79, 1.4, 22.24], [15.84, 5.47, 22.89], [14.1, 3.06, 23.74], [3.12, 3.4, 2.06], [4.92, 5.71, 2.77], [4.83, 1.67, 3.52], [1.56, 3.89, 4.34], [3.22, 6.11, 5.05], [3.21, 2.11, 5.83], [4.88, 4.31, 6.6], [4.84, 0.33, 7.4], [1.54, 2.57, 8.11], [3.27, 4.76, 8.83], [3.14, 0.78, 9.62], [4.89, 3.02, 10.39], [1.6, 1.33, 11.72], [3.26, 3.46, 12.73], [5.05, 1.03, 13.88], [5.07, 4.92, 14.56], [3.53, 2.77, 15.33], [1.73, 0.5, 16.03], [1.77, 4.51, 16.9], [5.07, 2.29, 17.61], [3.41, 0.08, 18.32], [3.4, 4.07, 19.14], [1.72, 1.87, 19.88], [1.79, 5.86, 20.68], [5.05, 3.59, 21.44], [3.31, 1.43, 22.17], [3.5, 5.41, 22.86], [1.69, 3.16, 23.67], [8.08, 3.4, 2.07], [9.87, 5.71, 2.78], [9.8, 1.67, 3.52], [6.53, 3.88, 4.36], [8.19, 6.09, 5.07], [8.18, 2.11, 5.85], [9.85, 4.32, 6.62], [9.79, 0.34, 7.35], [6.53, 2.56, 8.19], [8.26, 4.76, 8.92], [8.07, 0.77, 9.58], [9.85, 3.03, 10.44], [6.57, 1.26, 11.76], [8.26, 3.22, 12.8], [10.01, 0.98, 13.9], [9.97, 4.92, 14.4], [8.5, 2.78, 15.31], [6.68, 0.47, 16.04], [6.76, 4.52, 16.8], [10.03, 2.32, 17.63], [8.36, 0.1, 18.37], [8.37, 4.07, 19.1], [6.69, 1.88, 19.86], [6.75, 5.85, 20.65], [10.01, 3.6, 21.46], [8.27, 1.44, 22.18], [8.46, 5.41, 22.85], [6.65, 3.16, 23.66], [13.04, 3.4, 2.06], [14.84, 5.72, 2.77], [14.75, 1.67, 3.51], [11.48, 3.89, 4.35], [13.14, 6.1, 5.06], [13.14, 2.12, 5.82], [14.81, 4.31, 6.58], [14.77, 0.35, 7.36], [11.5, 2.61, 8.17], [13.21, 4.74, 8.88], [13.08, 0.8, 9.62], [14.78, 2.96, 10.39], [11.5, 1.17, 11.76], [11.64, 5.25, 11.86], [13.25, 3.22, 12.75], [14.96, 1.11, 13.92], [14.96, 4.94, 14.58], [13.42, 2.82, 15.35], [11.67, 0.53, 16.1], [11.72, 4.53, 16.79], [14.99, 2.32, 17.65], [13.33, 0.11, 18.36], [13.32, 4.07, 19.16], [11.65, 1.89, 19.89], [11.71, 5.85, 20.66], [14.97, 3.59, 21.47], [13.23, 1.43, 22.18], [13.42, 5.42, 22.86], [11.61, 3.16, 23.67], [1.99, 5.45, 12.43]], "top_of_the_easiest_route_A": [[4.07, 5.17, 0.62], [4.09, 1.24, 1.09], [2.44, 1.02, 24.66], [2.53, 4.99, 24.97], [0.86, 2.94, 26.01], [9.03, 5.17, 0.62], [9.05, 1.24, 1.09], [7.4, 1.02, 24.66], [7.49, 4.99, 24.97], [5.82, 2.94, 26.01], [13.99, 5.17, 0.62], [14.01, 1.24, 1.09], [12.36, 1.02, 24.66], [12.45, 4.99, 24.97], [10.78, 2.94, 26.01], [1.58, 5.12, 0.62], [1.61, 1.28, 1.19], [5.0, 4.94, 24.97], [4.84, 0.95, 25.12], [3.29, 2.98, 26.04], [6.54, 5.12, 0.62], [6.57, 1.28, 1.19], [9.96, 4.94, 24.97], [9.8, 0.95, 25.12], [8.25, 2.98, 26.04], [11.5, 5.12, 0.62], [11.53, 1.28, 1.19], [14.92, 4.94, 24.97], [14.76, 0.95, 25.12], [13.21, 2.98, 26.04], [5.59, 3.43, 2.13], [2.37, 5.68, 2.79], [2.29, 1.66, 3.56], [3.93, 3.88, 4.3], [5.58, 6.09, 5.08], [0.59, 2.11, 5.84], [2.23, 4.33, 6.61], [2.19, 0.34, 7.36], [3.84, 2.55, 8.16], [5.47, 4.74, 8.85], [0.47, 0.76, 9.58], [2.08, 3.02, 10.48], [3.54, 5.17, 11.33], [3.81, 1.23, 11.8], [5.1, 3.34, 12.9], [2.55, 0.97, 13.98], [2.81, 5.01, 14.48], [1.22, 2.87, 15.33], [4.41, 0.6, 16.16], [4.43, 4.53, 16.92], [2.78, 2.35, 17.63], [1.06, 0.13, 18.43], [6.01, 4.11, 19.18], [4.33, 1.89, 19.92], [4.34, 5.87, 20.63], [2.64, 3.66, 21.44], [0.93, 1.42, 22.24], [5.96, 5.49, 22.9], [4.2, 3.07, 23.75], [10.55, 3.43, 2.13], [7.33, 5.68, 2.79], [7.25, 1.66, 3.55], [8.9, 3.89, 4.32], [10.54, 6.09, 5.11], [5.54, 2.09, 5.83], [7.19, 4.32, 6.63], [7.15, 0.32, 7.36], [8.8, 2.55, 8.14], [10.45, 4.78, 8.96], [5.43, 0.72, 9.72], [7.11, 2.96, 10.4], [8.85, 5.16, 11.28], [8.86, 1.09, 11.78], [10.09, 3.31, 12.89], [7.62, 1.06, 13.94], [7.87, 4.9, 14.76], [6.16, 2.79, 15.36], [9.36, 0.49, 16.05], [9.44, 4.51, 16.9], [7.74, 2.33, 17.59], [6.03, 0.11, 18.39], [10.98, 4.1, 19.13], [9.3, 1.88, 19.89], [9.3, 5.86, 20.64], [7.6, 3.66, 21.42], [5.89, 1.42, 22.23], [10.92, 5.48, 22.89], [9.16, 3.06, 23.74], [15.51, 3.43, 2.13], [12.29, 5.68, 2.79], [12.21, 1.66, 3.55], [13.86, 3.89, 4.31], [15.5, 6.09, 5.09], [10.51, 2.11, 5.86], [12.15, 4.33, 6.64], [12.1, 0.34, 7.33], [13.75, 2.55, 8.13], [15.42, 4.78, 8.97], [10.39, 0.76, 9.62], [12.02, 3.17, 10.52], [13.75, 5.15, 11.44], [13.65, 1.19, 11.64], [14.99, 3.09, 12.94], [12.65, 0.97, 13.95], [12.78, 5.0, 14.35], [11.18, 2.82, 15.32], [14.41, 0.61, 16.13], [14.38, 4.56, 16.8], [12.7, 2.35, 17.6], [10.99, 0.12, 18.4], [15.93, 4.11, 19.16], [14.25, 1.9, 19.9], [14.27, 5.86, 20.61], [12.56, 3.66, 21.41], [10.85, 1.42, 22.22], [15.88, 5.5, 22.9], [14.12, 3.07, 23.74], [3.07, 3.39, 2.05], [4.87, 5.71, 2.77], [4.75, 1.66, 3.52], [1.46, 3.89, 4.34], [3.1, 6.1, 5.06], [3.06, 2.11, 5.86], [4.71, 4.29, 6.59], [4.67, 0.34, 7.44], [1.35, 2.58, 8.15], [3.0, 4.74, 8.91], [2.92, 0.8, 9.62], [4.57, 3.09, 10.48], [0.72, 5.32, 13.22], [2.58, 3.2, 12.9], [5.09, 1.0, 13.94], [5.31, 5.02, 14.73], [3.71, 2.85, 15.27], [1.97, 0.54, 16.23], [2.0, 4.54, 16.9], [5.26, 2.34, 17.64], [3.55, 0.13, 18.4], [3.53, 4.08, 19.18], [1.84, 1.91, 19.91], [1.87, 5.88, 20.68], [5.11, 3.62, 21.47], [3.37, 1.45, 22.19], [3.54, 5.44, 22.87], [1.72, 3.17, 23.68], [8.04, 3.4, 2.06], [9.83, 5.71, 2.78], [9.71, 1.67, 3.53], [6.43, 3.88, 4.34], [8.07, 6.1, 5.08], [8.03, 2.1, 5.85], [9.67, 4.32, 6.63], [9.61, 0.33, 7.39], [6.31, 2.52, 8.12], [7.98, 4.74, 8.95], [7.86, 0.77, 9.63], [9.59, 2.98, 10.44], [6.32, 1.28, 11.85], [6.3, 5.09, 11.08], [7.61, 3.34, 12.79], [10.21, 1.11, 13.94], [10.27, 5.05, 14.65], [8.72, 2.78, 15.28], [6.84, 0.54, 16.13], [6.9, 4.55, 16.92], [10.22, 2.3, 17.58], [8.51, 0.11, 18.33], [8.49, 4.09, 19.14], [6.81, 1.9, 19.89], [6.83, 5.89, 20.69], [10.08, 3.61, 21.45], [8.33, 1.45, 22.16], [8.5, 5.43, 22.86], [6.68, 3.17, 23.66], [12.99, 3.39, 2.05], [14.79, 5.71, 2.77], [14.68, 1.66, 3.52], [11.4, 3.89, 4.35], [13.02, 6.09, 5.08], [12.98, 2.12, 5.84], [14.64, 4.3, 6.62], [14.57, 0.35, 7.35], [11.28, 2.59, 8.19], [12.99, 4.74, 8.94], [12.8, 0.74, 9.57], [14.52, 2.98, 10.4], [11.28, 1.26, 11.78], [11.37, 5.24, 12.15], [12.62, 3.1, 12.89], [16.13, 1.16, 11.85], [13.65, 2.8, 15.3], [11.87, 0.53, 16.13], [11.94, 4.56, 16.78], [15.18, 2.37, 17.58], [13.47, 0.14, 18.39], [13.46, 4.1, 19.12], [11.77, 1.9, 19.88], [11.79, 5.88, 20.66], [15.04, 3.62, 21.47], [13.29, 1.46, 22.17], [13.46, 5.43, 22.85], [11.64, 3.17, 23.66], [-0.02, -0.37, 13.06]]}, "notes_on_the_results": {"doubts": ["For P in place of Ni, with one Ni vacancy, at the boundary: at its highest point in either direction the two sides have sheared by 0.5 Å, which one defect couldn't do to a wide boundary, so that barrier may depend on the cell's width.", "For P in place of Ni, with one Ni vacancy, in the perfect crystal: its route in any direction passes a form with an atom on another element's site, and such routes weren't sought systematically."]}, "run_times": ["search for forms and paths on the learned potential PET-MAD (203 atoms): 10,091 s on 16 vCPUs (AMD EPYC).", "r²SCAN relaxations of forms, paths and saddles in the DFT code, 16 runs (203 atoms): 25 to 175 s each on one H100.", "force constants on the learned potential PET-MAD, from which DFT's optimiser starts, 13 runs (203 atoms): 55 to 255 s each on 8 vCPUs (AMD EPYC, Intel Xeon).", "search for forms and paths on the learned potential PET-MAD, 12 runs (127 to 203 atoms): 3 to 1,282 s each on 8 vCPUs (AMD EPYC, Intel Xeon).", "r²SCAN single point, with a search for lower electronic states, in the DFT code, 28 runs (127 to 203 atoms): 32 to 72 s each on one H100.", "PBEsol stresses of the perfect crystal, for its lattice, in the DFT code (2 atoms): 5 s on 16 vCPUs (AMD EPYC).", "PBEsol single point, with a search for lower electronic states, in the DFT code, 18 runs (127 to 203 atoms): 17 to 26 s each on one H100.", "RPBE stresses of the perfect crystal, for its lattice, in the DFT code (2 atoms): 7 s on 16 vCPUs (AMD EPYC).", "RPBE single point, with a search for lower electronic states, in the DFT code, 19 runs (127 to 203 atoms): 17 to 42 s each on one H100.", "r²SCAN single point, with a search for lower electronic states, in the DFT code, 2 runs (128 to 204 atoms): 32 to 51 s each on one H200.", "PBEsol single point, with a search for lower electronic states, in the DFT code, 2 runs (128 to 204 atoms): 22 to 24 s each on one H200.", "RPBE single point, with a search for lower electronic states, in the DFT code (204 atoms): 22 s on one H200.", "r²SCAN relaxations of forms, paths and saddles in the DFT code, 7 runs (127 atoms): 178 to 525 s each on 8 vCPUs (AMD EPYC, Intel Xeon)."]}